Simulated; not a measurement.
{"material": "P4₂/mnm SnO₂(101) on Pbam PbZrO₃(011)", "family": "junctions of semiconductors and insulators", "design": {"substrate": "PbZrO3", "film": "SnO2", "fit": 1}, "method": "One abrupt interface between two stoichiometric slabs in vacuum, at 0 K, with the film strained to the substrate. Indices are on the axes of each space group's standard setting. Each crystal was relaxed beforehand in r²SCAN+rVV10 in VASP. The learned potential PET-MAD ranked its faces and endings, and with D3 chose the arrangement, and but for magnetic metals and some other magnets set the film's thinning and inner displacements and each slab's far face, which DFT holds as they are. r²SCAN+rVV10 in our DFT code (PAW, 480 eV, dipole correction) relaxed up to 6 Å on each side of the interface, and the same atoms of each slab alone, for up to three pairs of endings. The values are those of the pair with the highest work of separation less the cost of its two cuts, which is the potential's less what the bare slabs gain in DFT. Band edges are those of the unstrained bulk crystals in HSE06, plus any spin–orbit shift from r²SCAN in VASP, lined up by the atoms' potentials in each slab's middle, and followed to the interface along any field there.", "check_against_measurements": {"summary": "The valence offsets were compared with published measurements on 103 pairs, whatever face was measured, and the conduction offsets on 40, many of them derived from measured gaps. They were 0.91 and 0.93 eV off (root mean square). Half of the valence offsets were within 0.38 eV, but 19 missed by over 1 eV, and the worst by 3.9 eV. Sorted afterwards, those with a face that is said to be made neutral by a partly filled plane, or with a warning of a field, did no better than predicting no change, and those with a gap of over 6 eV were about 1.2 eV off. The work and the dipole are unchecked. About a fifth of the library was added after this comparison: most of its magnets, ordered alloys and semimetals, every crystal of over 24 atoms, and those with Pr, Nd or a noble gas.", "properties": {"valence offset": {"bar": "missed, with a mean error in a change of 0.92 eV, against a bar of 0.35 and 1.76 for predicting no change", "least_change_taken_as_resolved": "0.95 eV"}, "conduction offset": {"bar": "missed, with a mean error in a change of 0.70 eV, against a bar of 0.35 and 1.42 for predicting no change", "least_change_taken_as_resolved": "0.95 eV"}}}, "warnings": ["Only those faces of PbZrO₃ that have small cells were tried, so it may have one of lower energy.", "Nothing tests how far the two crystals would react in time, or whether this interface could be grown. Other faces, endings or oxygen contents can give very different values."], "caution": "Some of these results are doubtful; see the notes after them.", "substrate": {"formula": "PbZrO3", "space_group": "Pbam", "lattice_lengths_A": [5.88, 11.804, 8.193], "face": "(011)", "cells_in_the_ending": 1, "outer_planes_before_relaxing": "O, O at 0.4 Å, Pb₂Zr₂O at 1.1 Å, O at 1.4 Å (the cut goes through a plane of O₂, and leaves it partly filled, with O)", "on_the_relaxed_bare_face": "each element's outermost atom lies at a depth of 0.0 Å for O, 0.8 Å for Pb and 1.5 Å for Zr", "hse06_gap_eV": 3.53, "r2scan_rvv10_gap_without_spin_orbit_coupling_eV": 3.12, "spin_orbit_coupling_included": true, "bare_ionisation_energy_eV": 6.68, "bare_electron_affinity_eV": 3.15}, "film": {"formula": "SnO2", "space_group": "P4_2/mnm", "lattice_lengths_A": [4.752, 4.752, 3.205], "face": "(101)", "cells_in_the_ending": 1, "outer_planes_before_relaxing": "O₂, Sn₂ at 0.8 Å, O₂ at 1.6 Å, O₂ at 2.7 Å", "on_the_relaxed_bare_face": "each element's outermost atom lies at a depth of 0.0 Å for O and 0.9 Å for Sn", "note": "The lattice lengths are the unstrained crystal's, and the bare levels the strained film's.", "hse06_gap_eV": 2.85, "r2scan_rvv10_gap_without_spin_orbit_coupling_eV": 1.75, "spin_orbit_coupling_included": true, "bare_ionisation_energy_eV": 8.63, "bare_electron_affinity_eV": 5.78}, "fit": "3 cells of SnO₂(101) on 1 of PbZrO₃(011), with [10-1] along [100], in 84.5 Å² and 246 atoms; the film is strained by +2.6% and +0.8% in the plane and −1.2% along its normal", "values": {"valence_offset_eV": -1.27, "conduction_offset_eV": -1.95, "work_of_separation_J_per_m2": 1.47, "shortest_distance_across_A": 2.0, "interface_dipole_eV": 0.68, "alignment": "staggered (type II), with the lower conduction edge in SnO₂ and the higher valence edge in PbZrO₃"}, "standard_errors": {}, "definitions": {"valence_offset_eV": "The film's valence edge less the substrate's.", "conduction_offset_eV": "The film's conduction edge less the substrate's.", "work_of_separation_J_per_m2": "The energy to part the interface into two relaxed slabs, with the film still strained.", "shortest_distance_across_A": "The shortest distance between an atom of the substrate and one of the film.", "interface_dipole_eV": "How far joining raises the film's levels against the substrate's, from where a common vacuum level puts them."}, "search": ["the learned potential PET-MAD, with D3's dispersion, relaxed 32 placings, and has a work of separation of 1.46 J/m² for this one", "PbZrO₃ ends, before relaxing and in one cell of its face, in O, O at 0.4 Å, Pb₂Zr₂O at 1.1 Å, O at 1.4 Å (the cut goes through a plane of O₂, and leaves it partly filled, with O)", "SnO₂ ends, before relaxing and in one cell of its face, in O₂, Sn₂ at 0.8 Å, O₂ at 1.6 Å, O₂ at 2.7 Å"], "other_endings": [], "bonding": "shortest distance across 2.00 Å (Sn–O, the film's atom first); contacts within 1.17 times their covalent radii and 0.7 Å of both atoms' shortest: Sn–O 3.6 per nm² at 2.00 Å, O–Zr 2.4 per nm² at 2.08–2.19 Å, O–Pb 2.4 per nm² at 2.34–2.45 Å", "structure": {"cell_A": [[5.88, 0.0, 0.0], [0.0, 14.369, 0.0], [0.0, 0.0, 53.76]], "symbols": "O O O Pb Zr Zr Pb O O O O O O Pb Zr Zr Pb O O O O O O Pb Zr Zr Pb O O O O O O Pb Zr Zr Pb O O O O O O Pb Zr Zr Pb O O O O O O Pb Zr Zr Pb O O O O O O Pb Zr Zr Pb O O O O O O Pb Zr Zr Pb O O O O O O Pb Zr Zr Pb O O O O O O Pb Zr Zr Pb O O O O O O Pb Zr Zr Pb O O O O O O Pb Zr Zr Pb O O O O O Sn Sn O O O O Sn Sn O O O O Sn Sn O O O O Sn Sn O O O O Sn Sn O O O O Sn Sn O O O O Sn Sn O O O O Sn Sn O O O O Sn Sn O O O O Sn Sn O O O O Sn Sn O O O O Sn Sn O O O O Sn Sn O O O O Sn Sn O O O O Sn Sn O O O O Sn Sn O O O O Sn Sn O O O O Sn Sn O O O O Sn Sn O O O O Sn Sn O O O O Sn Sn O O", "substrate_atoms": 120, "positions_from_the_learned_potential_A": [[1.96, 10.78, 7.34], [0.89, 3.33, 7.65], [4.57, 1.22, 8.75], [2.0, 8.69, 8.08], [1.45, 4.72, 8.9], [1.52, 11.81, 8.9], [0.79, 1.23, 8.08], [4.01, 8.55, 8.99], [3.12, 5.75, 8.95], [0.09, 5.98, 9.49], [2.85, 13.03, 9.65], [5.7, 12.73, 9.33], [1.38, 10.15, 10.04], [4.3, 3.12, 10.26], [4.31, 6.91, 10.18], [4.43, 14.15, 10.2], [4.56, 10.31, 10.45], [1.88, 3.51, 10.44], [0.41, 0.81, 10.85], [3.37, 1.28, 11.28], [2.67, 7.77, 11.38], [5.53, 8.26, 11.4], [4.08, 5.46, 11.8], [1.14, 13.05, 12.07], [1.47, 9.3, 12.0], [1.48, 2.12, 11.96], [1.73, 5.79, 12.11], [4.64, 13.19, 12.16], [0.06, 10.75, 12.6], [3.02, 10.55, 12.62], [5.81, 3.18, 12.84], [2.87, 3.15, 13.24], [1.62, 0.63, 13.44], [4.65, 8.09, 13.64], [4.36, 11.72, 13.65], [4.46, 4.53, 13.66], [4.13, 0.97, 13.67], [1.18, 8.43, 13.87], [2.76, 5.79, 14.21], [5.7, 6.01, 14.36], [0.18, 12.67, 14.64], [3.12, 12.9, 14.79], [4.7, 10.26, 15.13], [1.75, 3.35, 15.33], [1.42, 14.15, 15.34], [1.52, 6.97, 15.35], [1.23, 10.59, 15.37], [4.26, 3.68, 15.56], [2.94, 1.21, 15.86], [0.0, 1.1, 16.03], [2.94, 8.07, 16.34], [0.0, 7.95, 16.51], [1.32, 5.48, 16.81], [4.17, 12.94, 17.0], [4.46, 2.2, 17.02], [4.36, 9.38, 17.02], [4.69, 5.82, 17.04], [1.76, 13.28, 17.23], [0.18, 10.64, 17.57], [3.12, 10.86, 17.73], [2.76, 3.15, 18.01], [5.7, 3.38, 18.16], [4.12, 0.73, 18.5], [1.19, 8.2, 18.69], [1.52, 4.63, 18.71], [1.42, 11.82, 18.71], [1.71, 1.07, 18.73], [4.56, 8.53, 18.93], [0.0, 6.06, 19.23], [2.94, 5.94, 19.4], [0.0, 12.92, 19.7], [2.94, 12.8, 19.87], [1.62, 10.33, 20.17], [4.65, 3.42, 20.37], [4.36, 7.05, 20.38], [4.46, 14.23, 20.39], [4.13, 10.66, 20.41], [1.18, 3.76, 20.6], [2.76, 1.12, 20.94], [5.7, 1.34, 21.09], [0.18, 8.0, 21.37], [3.12, 8.23, 21.52], [4.7, 5.58, 21.87], [1.75, 13.05, 22.06], [1.42, 9.48, 22.08], [1.52, 2.3, 22.08], [1.23, 5.92, 22.1], [4.24, 13.39, 22.3], [2.95, 10.93, 22.55], [5.81, 10.76, 22.73], [3.05, 3.28, 23.03], [5.88, 3.24, 23.17], [1.34, 0.76, 23.47], [4.16, 8.25, 23.71], [4.43, 11.86, 23.8], [4.46, 4.69, 23.76], [4.53, 1.25, 23.58], [1.8, 8.58, 23.88], [0.22, 5.91, 24.27], [3.18, 6.18, 24.33], [2.72, 12.8, 24.78], [5.85, 12.93, 24.83], [4.13, 10.57, 25.47], [1.28, 3.64, 25.96], [1.38, 14.36, 25.25], [1.48, 7.18, 25.4], [1.81, 11.02, 26.0], [4.45, 3.82, 25.79], [0.06, 1.28, 26.17], [3.05, 1.11, 25.7], [5.8, 8.17, 26.14], [2.93, 8.25, 26.49], [1.83, 5.69, 26.74], [4.75, 13.04, 27.34], [4.13, 2.07, 26.94], [4.53, 9.31, 27.04], [4.01, 5.85, 27.02], [2.59, 12.33, 27.86], [5.39, 10.98, 28.01], [2.5, 2.84, 27.86], [3.26, 2.31, 46.42], [0.32, 1.77, 46.42], [4.57, 1.04, 45.56], [1.63, 3.04, 45.56], [5.76, 4.17, 44.88], [2.82, 4.7, 44.88], [1.41, 2.3, 43.69], [4.34, 1.78, 43.69], [2.65, 0.81, 42.99], [5.59, 3.27, 42.99], [3.91, 4.17, 42.19], [0.97, 4.7, 42.19], [5.47, 2.32, 41.15], [2.54, 1.76, 41.15], [0.83, 0.84, 40.36], [3.77, 3.24, 40.36], [2.08, 4.16, 39.58], [5.01, 4.71, 39.57], [3.63, 2.32, 38.52], [0.7, 1.76, 38.53], [4.88, 0.84, 37.74], [1.94, 3.24, 37.74], [0.24, 4.16, 36.95], [3.18, 4.71, 36.95], [1.79, 2.32, 35.9], [4.74, 1.76, 35.9], [3.04, 0.84, 35.12], [0.1, 3.24, 35.11], [4.28, 4.16, 34.33], [1.34, 4.71, 34.33], [5.85, 2.31, 33.27], [2.93, 1.75, 33.27], [1.25, 0.87, 32.5], [4.13, 3.23, 32.5], [2.47, 4.21, 31.69], [5.4, 4.74, 31.87], [4.06, 2.45, 30.61], [1.17, 1.87, 30.66], [5.37, 0.96, 30.01], [2.24, 3.49, 29.75], [0.45, 4.21, 29.07], [3.55, 4.97, 29.11], [3.26, 7.1, 46.42], [0.32, 6.56, 46.42], [4.57, 5.83, 45.56], [1.63, 7.83, 45.56], [5.76, 8.96, 44.88], [2.82, 9.49, 44.88], [1.41, 7.09, 43.69], [4.34, 6.57, 43.69], [2.65, 5.59, 42.99], [5.59, 8.06, 42.99], [3.91, 8.96, 42.19], [0.97, 9.49, 42.19], [5.47, 7.11, 41.15], [2.54, 6.55, 41.15], [0.83, 5.63, 40.36], [3.77, 8.03, 40.36], [2.08, 8.95, 39.58], [5.01, 9.5, 39.57], [3.63, 7.11, 38.52], [0.7, 6.55, 38.53], [4.88, 5.63, 37.74], [1.94, 8.03, 37.74], [0.24, 8.95, 36.95], [3.18, 9.5, 36.95], [1.79, 7.11, 35.9], [4.74, 6.55, 35.9], [3.04, 5.63, 35.12], [0.1, 8.03, 35.11], [4.28, 8.95, 34.33], [1.34, 9.5, 34.33], [5.87, 7.13, 33.27], [2.92, 6.57, 33.29], [1.24, 5.65, 32.53], [4.14, 8.02, 32.51], [2.44, 8.99, 31.75], [5.35, 9.52, 31.76], [3.99, 7.14, 30.66], [1.08, 6.53, 30.65], [5.2, 5.54, 30.06], [2.17, 8.14, 29.94], [0.51, 8.76, 29.08], [3.58, 9.28, 29.0], [3.26, 11.89, 46.42], [0.32, 11.35, 46.42], [4.57, 10.62, 45.56], [1.63, 12.62, 45.56], [5.76, 13.75, 44.88], [2.82, 14.28, 44.88], [1.41, 11.88, 43.69], [4.34, 11.36, 43.69], [2.65, 10.38, 42.99], [5.59, 12.85, 42.99], [3.91, 13.75, 42.19], [0.97, 14.28, 42.19], [5.47, 11.9, 41.15], [2.54, 11.34, 41.15], [0.83, 10.42, 40.36], [3.77, 12.82, 40.36], [2.08, 13.74, 39.58], [5.01, 14.29, 39.57], [3.63, 11.9, 38.52], [0.7, 11.34, 38.53], [4.88, 10.42, 37.74], [1.94, 12.82, 37.74], [0.24, 13.74, 36.95], [3.18, 14.29, 36.95], [1.79, 11.9, 35.9], [4.74, 11.34, 35.9], [3.04, 10.42, 35.12], [0.1, 12.82, 35.11], [4.28, 13.74, 34.33], [1.34, 14.29, 34.33], [5.82, 11.92, 33.25], [2.88, 11.37, 33.26], [1.18, 10.44, 32.53], [4.12, 12.83, 32.45], [2.47, 13.78, 31.55], [5.4, 14.34, 31.77], [3.99, 11.95, 30.53], [1.05, 11.24, 30.62], [5.2, 10.3, 29.89], [2.11, 12.72, 29.77], [0.56, 13.83, 29.13], [4.17, 0.75, 28.49]], "relaxed_positions_A": [[1.96, 10.78, 7.34], [0.89, 3.33, 7.65], [4.57, 1.22, 8.75], [2.0, 8.69, 8.08], [1.45, 4.72, 8.9], [1.52, 11.81, 8.9], [0.79, 1.23, 8.08], [4.01, 8.55, 8.99], [3.12, 5.75, 8.95], [0.09, 5.98, 9.49], [2.85, 13.03, 9.65], [5.7, 12.73, 9.33], [1.38, 10.15, 10.04], [4.3, 3.12, 10.26], [4.31, 6.91, 10.18], [4.43, 14.15, 10.2], [4.56, 10.31, 10.45], [1.88, 3.51, 10.44], [0.41, 0.81, 10.85], [3.37, 1.28, 11.28], [2.67, 7.77, 11.38], [5.53, 8.26, 11.4], [4.08, 5.46, 11.8], [1.14, 13.05, 12.07], [1.47, 9.3, 12.0], [1.48, 2.12, 11.96], [1.73, 5.79, 12.11], [4.64, 13.19, 12.16], [0.06, 10.75, 12.6], [3.02, 10.55, 12.62], [5.81, 3.18, 12.84], [2.87, 3.15, 13.24], [1.62, 0.63, 13.44], [4.65, 8.09, 13.64], [4.36, 11.72, 13.65], [4.46, 4.53, 13.66], [4.13, 0.97, 13.67], [1.18, 8.43, 13.87], [2.76, 5.79, 14.21], [5.7, 6.01, 14.36], [0.18, 12.67, 14.64], [3.12, 12.9, 14.79], [4.7, 10.26, 15.13], [1.75, 3.35, 15.33], [1.42, 14.15, 15.34], [1.52, 6.97, 15.35], [1.23, 10.59, 15.37], [4.26, 3.68, 15.56], [2.94, 1.21, 15.86], [0.0, 1.1, 16.03], [2.94, 8.07, 16.34], [0.0, 7.95, 16.51], [1.32, 5.48, 16.81], [4.17, 12.94, 17.0], [4.46, 2.2, 17.02], [4.36, 9.38, 17.02], [4.69, 5.82, 17.04], [1.76, 13.28, 17.23], [0.18, 10.64, 17.57], [3.12, 10.86, 17.73], [2.76, 3.15, 18.01], [5.7, 3.38, 18.16], [4.12, 0.73, 18.5], [1.19, 8.2, 18.69], [1.52, 4.63, 18.71], [1.42, 11.82, 18.71], [1.71, 1.07, 18.73], [4.56, 8.53, 18.93], [0.0, 6.06, 19.23], [2.94, 5.94, 19.4], [0.0, 12.92, 19.7], [2.94, 12.8, 19.87], [1.62, 10.33, 20.17], [4.65, 3.42, 20.37], [4.36, 7.05, 20.38], [4.46, 14.23, 20.39], [4.13, 10.66, 20.41], [1.18, 3.76, 20.6], [2.76, 1.12, 20.94], [5.7, 1.34, 21.09], [0.18, 8.0, 21.37], [3.12, 8.23, 21.52], [4.7, 5.58, 21.87], [1.75, 13.05, 22.06], [1.42, 9.48, 22.08], [1.52, 2.3, 22.08], [1.23, 5.92, 22.1], [4.24, 13.4, 22.33], [2.95, 10.92, 22.58], [5.83, 10.76, 22.76], [3.04, 3.29, 23.07], [5.87, 3.24, 23.18], [1.32, 0.76, 23.48], [4.16, 8.25, 23.69], [4.44, 11.87, 23.78], [4.46, 4.69, 23.75], [4.54, 1.24, 23.56], [1.8, 8.56, 23.89], [0.24, 5.89, 24.29], [3.21, 6.18, 24.4], [2.74, 12.83, 24.81], [5.86, 12.92, 24.86], [4.11, 10.57, 25.45], [1.27, 3.66, 25.87], [1.39, 14.37, 25.26], [1.46, 7.18, 25.42], [1.76, 11.02, 25.93], [4.49, 3.83, 25.81], [0.06, 1.26, 26.21], [3.05, 1.14, 25.67], [5.74, 8.14, 26.15], [2.86, 8.26, 26.56], [1.82, 5.67, 26.75], [4.72, 13.03, 27.27], [4.13, 2.07, 26.94], [4.49, 9.33, 27.01], [4.0, 5.85, 26.99], [2.58, 12.29, 27.84], [5.4, 10.98, 27.98], [2.48, 2.81, 27.86], [3.27, 2.31, 46.39], [0.32, 1.78, 46.39], [4.58, 1.04, 45.53], [1.64, 3.04, 45.53], [5.77, 4.17, 44.85], [2.82, 4.7, 44.85], [1.41, 2.3, 43.66], [4.35, 1.79, 43.66], [2.66, 0.81, 42.96], [5.6, 3.28, 42.96], [3.91, 4.18, 42.16], [0.97, 4.7, 42.16], [5.47, 2.32, 41.12], [2.54, 1.77, 41.12], [0.84, 0.85, 40.33], [3.78, 3.24, 40.33], [2.08, 4.16, 39.54], [5.02, 4.71, 39.54], [3.64, 2.32, 38.49], [0.7, 1.77, 38.5], [4.88, 0.85, 37.71], [1.94, 3.24, 37.71], [0.25, 4.16, 36.92], [3.18, 4.71, 36.92], [1.8, 2.32, 35.87], [4.74, 1.77, 35.87], [3.04, 0.85, 35.08], [0.1, 3.24, 35.08], [4.29, 4.16, 34.29], [1.34, 4.71, 34.29], [5.86, 2.31, 33.25], [2.93, 1.76, 33.25], [1.26, 0.87, 32.46], [4.14, 3.24, 32.46], [2.46, 4.2, 31.67], [5.4, 4.75, 31.83], [4.07, 2.43, 30.59], [1.17, 1.87, 30.64], [5.38, 0.94, 29.97], [2.24, 3.48, 29.72], [0.45, 4.19, 29.06], [3.55, 4.95, 29.11], [3.27, 7.1, 46.39], [0.32, 6.56, 46.39], [4.58, 5.83, 45.53], [1.64, 7.83, 45.53], [5.77, 8.96, 44.85], [2.82, 9.49, 44.85], [1.41, 7.09, 43.66], [4.35, 6.58, 43.66], [2.66, 5.6, 42.96], [5.6, 8.07, 42.96], [3.91, 8.97, 42.16], [0.97, 9.49, 42.16], [5.47, 7.11, 41.12], [2.54, 6.56, 41.12], [0.84, 5.64, 40.33], [3.78, 8.03, 40.33], [2.08, 8.95, 39.54], [5.02, 9.5, 39.54], [3.64, 7.11, 38.49], [0.7, 6.56, 38.5], [4.88, 5.64, 37.71], [1.94, 8.03, 37.71], [0.25, 8.95, 36.92], [3.18, 9.5, 36.92], [1.8, 7.11, 35.87], [4.74, 6.56, 35.87], [3.04, 5.64, 35.08], [0.1, 8.03, 35.08], [4.29, 8.95, 34.29], [1.34, 9.5, 34.29], [5.88, 7.13, 33.24], [2.92, 6.58, 33.27], [1.25, 5.65, 32.49], [4.16, 8.03, 32.47], [2.45, 8.98, 31.72], [5.36, 9.53, 31.74], [4.0, 7.13, 30.63], [1.09, 6.53, 30.62], [5.21, 5.54, 30.01], [2.21, 8.13, 29.9], [0.54, 8.79, 29.08], [3.61, 9.3, 29.01], [3.27, 11.89, 46.39], [0.32, 11.35, 46.39], [4.58, 10.62, 45.53], [1.64, 12.62, 45.53], [5.77, 13.75, 44.85], [2.82, 14.28, 44.85], [1.41, 11.88, 43.66], [4.35, 11.37, 43.66], [2.66, 10.39, 42.96], [5.6, 12.86, 42.96], [3.91, 13.76, 42.16], [0.97, 14.28, 42.16], [5.47, 11.9, 41.12], [2.54, 11.35, 41.12], [0.84, 10.43, 40.33], [3.78, 12.82, 40.33], [2.08, 13.74, 39.54], [5.02, 14.29, 39.54], [3.64, 11.9, 38.49], [0.7, 11.35, 38.5], [4.88, 10.43, 37.71], [1.94, 12.82, 37.71], [0.25, 13.74, 36.92], [3.18, 14.29, 36.92], [1.8, 11.9, 35.87], [4.74, 11.35, 35.87], [3.04, 10.43, 35.08], [0.1, 12.82, 35.08], [4.29, 13.74, 34.29], [1.34, 14.29, 34.29], [5.84, 11.92, 33.23], [2.9, 11.38, 33.24], [1.19, 10.45, 32.49], [4.13, 12.83, 32.41], [2.48, 13.79, 31.54], [5.4, 14.34, 31.73], [4.01, 11.95, 30.51], [1.06, 11.27, 30.61], [5.23, 10.31, 29.86], [2.13, 12.74, 29.73], [0.59, 13.84, 29.09], [4.12, 0.7, 28.5]], "largest_force_eV_per_A": 0.024}, "notes_on_the_results": {"warnings": ["PbZrO₃'s bare levels, and so the dipole, are those of its partly filled plane, and may be far from a real surface's. So may the line-up, where the crystals hardly bond.", "The joined cell has rearranged, moving an atom of O in PbZrO₃ by 1.9 Å, and another search could end elsewhere.", "The crystals have begun to react or mix, and the values include that. These atoms have lost at least half of their shortest bonds to their own crystal, and are bonded to the other: 1 O of PbZrO₃ (from Zr to Sn) and 1 O of SnO₂ (from Sn to Zr)."]}, "run_times": ["structure search with the learned potential PET-MAD and D3 (246 atoms): 616 s on 16 vCPUs (Intel Xeon).", "r²SCAN+rVV10 potentials and edges of a bulk crystal in our DFT code, 2 runs (6 to 40 atoms): 6 to 16 s each on 16 vCPUs (Intel Xeon).", "HSE06 band edges of a bulk crystal in our DFT code (40 atoms): 50 s on 60 vCPUs (AMD EPYC).", "HSE06 band edges of a bulk crystal in our DFT code (6 atoms): 5 s on 16 vCPUs (AMD EPYC).", "r²SCAN+rVV10 relaxation of a slab in our DFT code, 3 runs (120 to 246 atoms): 195 to 2,628 s each on 16 vCPUs (AMD EPYC).", "r²SCAN+rVV10 single point of a slab in our DFT code, 3 runs (120 to 246 atoms): 98 to 410 s each on 16 vCPUs (AMD EPYC)."]}